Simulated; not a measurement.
{"formula": "Fr2ZrTe3", "space_group": "Cmcm", "property": "orbital make-up of the electronic states", "method": {"name": "r²SCAN+rVV10, with Löwdin's projections of the states", "program": "our DFT code", "known_error": "In our tests on 61 crystals, our DFT code and VASP agreed within 0.05 eV on a centre and 1 point on a share nine times in ten, but another choice of orbitals often changes a share by 10 to 60% of itself, and typically moves a centre by 0.1 eV, or by 0.3 for an early metal's d and 0.7 for a metal's p."}, "notes": ["Our DFT code projects the states on free atoms' orbitals, made orthogonal by Löwdin's method, and our own script averages over energy, so counts and shares are approximate.", "A shell's centre is the mean energy of the middle 80% of its filled states, over all its element's atoms, and its marks are the means around their 10% and 90% points. Its count includes its share of the bonds, so a formally empty shell has one too.", "Energies are from the valence-band top, and states are counted down to −17 eV. A shell may have gaps between its marks, so its centre is a mean and needn't be a level. Weight in a distant band can pull a mark far out, and the centre too.", "The shares of the highest filled and the lowest empty state are means over any states that are degenerate with them. Those within 0.3 eV can differ, since a flatter band nearby can outweigh that state.", "The rest of the states lies in shells that aren't named, such as most elements' outer s, or in no orbital, as between the atoms. Most metals' empty p shells aren't projected on, so their neighbours' counts and shares take in part of that weight.", "These states are calculated without spin–orbit coupling, which would split Te 5p.", "The remaining notes are on the crystal's structure and ground state.", "Nearly all the compounds of Fr from which the hull is built are copies of like elements' compounds, so a missing competing phase is likelier than usual.", "Without spin–orbit coupling, a narrow gap in r²SCAN+rVV10 of a compound of Sb, Te, Hg or Tl can be too wide as well as too narrow."], "values": {"filled_shells": {"Zr 4d": {"electrons_per_atom": 2.8, "centre_eV": null, "lower_mark_eV": null, "upper_mark_eV": -1.1}, "Te 5s": {"electrons_per_atom": 1.8, "centre_eV": -10.28, "lower_mark_eV": -10.9, "upper_mark_eV": -9.1}, "Te 5p": {"electrons_per_atom": 4.8, "centre_eV": -1.7, "lower_mark_eV": -3.0, "upper_mark_eV": -0.6}}, "shares_within_0.3_eV_of_the_valence_band_top_percent": {"Te 5p": 86, "Zr 4d": 11, "the rest": 3}, "shares_within_0.3_eV_of_the_conduction_band_bottom_percent": {"Zr 4d": 78, "Te 5p": 10, "Te 5s": 1, "the rest": 10}, "shares_of_the_highest_filled_state_percent": {"Te 5p": 88, "Zr 4d": 10, "the rest": 2}, "shares_of_the_lowest_empty_state_percent": {"Zr 4d": 81, "Te 5p": 6, "Te 5s": 2, "the rest": 11}}, "structure": {"cell": {"a": 13.838, "b": 10.349, "c": 7.656}, "sites": [["Fr", "8g", 0.1509, 0.1682, 0.25], ["Zr", "4c", 0, 0.5809, 0.25], ["Te", "4c", 0, 0.8423, 0.25], ["Te", "8e", 0.358, 0, 0]], "relaxed_in": "r²SCAN+rVV10", "starting_structure": "a guess, made by putting other elements into another crystal's structure, with its cell estimated from like compounds, by learned potentials and a fit to DFT's volumes"}, "ground_state": {"method": "r²SCAN+rVV10", "program": "our DFT code", "energy_above_hull_meV_per_atom": 0, "magnetic_order": "none"}, "notes_on_the_results": {"notes": ["Part of Zr 4d lies far down, among the s bands, which pull its lower mark down to −6.4 eV, and can pull its centre too, which comes out at −2.08 eV, so neither is given as a value."]}, "run_times": {"this_property": ["Our DFT code, r²SCAN+rVV10 single point with density of states (12 atoms, 36 k-points, 392-point k-mesh for the density of states): 64 s on 16 vCPUs (Intel Xeon)."]}}